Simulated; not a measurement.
{"formula": "Eu(OH)At", "space_group": "Pnma", "property": "Bader charges", "method": {"name": "r²SCAN, with Bader's analysis of the density", "program": "our DFT code", "known_error": "In our tests on over 100 crystals, our DFT code's and VASP's mean charges of an element differed by 0.01 e in the median, and by about 0.3 e at most, in perchlorates, where our DFT code's match a calculation with all the electrons."}, "notes": ["A Bader charge is not an oxidation state: in a salt it's usually smaller, and in an alloy it also counts how the atoms share the space.", "Our own script averages the atoms' charges, and gives any maximum of the density on a bond between two like atoms of a non-metal or metalloid to those atoms.", "The values leave out spin–orbit coupling.", "The remaining notes are on the crystal's structure and ground state.", "Nearly all the compounds of At from which the hull is built are copies of like elements' compounds, so a missing competing phase is likelier than usual.", "r²SCAN can make the volume of a compound of divalent Eu 5% too small. Spin–orbit coupling, left out unless a result names it, is strong in At. In our r²SCAN tests it raised four astatides' formation energies by 0.2 eV per At atom, lowered KAtF₄'s by as much, and narrowed the astatides' gaps by up to 0.9 eV.", "r²SCAN puts europium's filled 4f states too high, so the real gap may be much wider than r²SCAN's.", "The ground state's two gaps alone don't show whether spin–orbit coupling has inverted the bands.", "With spin–orbit coupling a gap in r²SCAN is usually too narrow, unless the bands are inverted, so it needn't be nearer the real one than the gap without.", "r²SCAN can choose the wrong magnetic order, or give one to a crystal that really has none."], "structure": {"cell": {"a": 7.865, "b": 4.252, "c": 10.94}, "sites": [["Eu", "4c", 0.1762, 0.25, 0.0765], ["O", "4c", 0.3718, 0.25, 0.4684], ["H", "4c", 0.2934, 0.25, 0.4004], ["At", "4c", 0.4731, 0.25, 0.8205]], "relaxed_in": "r²SCAN", "starting_structure": "a guess, made by putting other elements into another crystal's structure, with its cell estimated from like compounds, by learned potentials and a fit to DFT's volumes"}, "values": {"mean_charges_e": {"Eu": 1.55, "O": -1.35, "H": 0.55, "At": -0.75}, "mean_basin_volumes_Å3": {"Eu": 21.4, "O": 16.4, "H": 3.1, "At": 50.6}}, "ground_state": {"method": "r²SCAN", "program": "our DFT code", "energy_above_hull_meV_per_atom": 0, "magnetic_order": "ferromagnetic"}, "run_times": {"this_property": ["Our DFT code, r²SCAN single point with Bader charges, stopped by an error, 2 runs (16 atoms, 112 k-points, spin-polarised): 51 s to 3.8 min each on 16 vCPUs.", "Our DFT code, r²SCAN single point with Bader charges (16 atoms, 112 k-points, spin-polarised): 1.8 min on 16 vCPUs (Intel Xeon).", "Together these used 1.7 vCPU-hours."]}}